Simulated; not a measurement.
{"formula": "Ta5Mn4P4", "space_group": "I4/m", "property": "Bader charges", "method": {"name": "r²SCAN, with Bader's analysis of the density", "program": "our DFT code", "known_error": "In our tests on over 100 crystals, our DFT code's and VASP's mean charges of an element differed by 0.01 e in the median, and by about 0.3 e at most, in perchlorates, where our DFT code's match a calculation with all the electrons."}, "notes": ["Sites are numbered by element in the order of the structure's list, and are given only where an element's atoms differ by 0.05 e or more.", "A range is over the atoms of one site, which the magnetic order or its distortion makes unlike.", "A Bader charge is not an oxidation state: in a salt it's usually smaller, and in an alloy it also counts how the atoms share the space.", "Our own script averages the atoms' charges, and gives any maximum of the density on a bond between two like atoms of a non-metal or metalloid to those atoms.", "Electrons between the atoms, as in an electride, count as an atom's unless the density has a maximum there.", "The values leave out spin–orbit coupling.", "The remaining notes are on the crystal's structure and ground state.", "r²SCAN can give a metal moments that are too large, or that the real one lacks, and can choose the wrong order."], "caution": "The crystal's structure or ground state is in some doubt; see the notes after the results.", "structure": {"cell": {"a": 10.02, "c": 3.511}, "sites": [["Ta", "2a", 0, 0, 0], ["Ta", "8h", 0.301, 0.3709, 0], ["Mn", "8h", 0.1029, 0.5802, 0], ["P", "8h", 0.0575, 0.2524, 0]], "relaxed_in": "r²SCAN", "starting_structure": "a guess, made by putting other elements into another crystal's structure, and relaxing or resizing it with learned potentials"}, "values": {"mean_charges_e": {"Ta": 1.05, "Mn": 0.27, "P": -1.58}, "charges_of_unlike_sites_e": {"Ta1": 0.74, "Ta2": 1.13, "Mn": {"from": 0.23, "to": 0.3}}, "mean_basin_volumes_Å3": {"Ta": 14.2, "Mn": 10.4, "P": 15.9}}, "ground_state": {"method": "r²SCAN", "program": "our DFT code", "energy_above_hull_meV_per_atom": 21, "magnetic_order": "antiferromagnetic"}, "notes_on_the_results": {"notes": ["The remaining notes are on the crystal's structure and ground state.", "In its magnetic order, a distortion strains the crystal by up to 0.5% and shifts atoms by up to 0.03 Å, which is averaged out in the structure that is given."]}, "run_times": {"this_property": ["Our DFT code, r²SCAN single point with Bader charges (26 atoms, 300 k-points, spin-polarised): 3.6 min on 16 vCPUs (AMD EPYC)."]}}